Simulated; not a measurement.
{"series": "Clusters of 5 atoms on bare IrO₂(110)", "what_changes": "the metal", "about": "These values are gathered from the members' own records, and the series may have further members that aren't given here. A pair of members is compared in the methods that have both. The methods disagree on it if two put it in opposite orders, each by more than any stated margin, and it's otherwise too close to tell if one is within that margin. Signs are counted likewise. A percentage is null where the mean size is within the margin. Agreement between methods doesn't show that they're right.", "quantities": [{"quantity": "heaped less flat, for the whole cluster (positive if flat is lower), in eV", "methods_and_checks": ["Slab DFT in our DFT code, on the lowest flat and heaped clusters that a search with learned potentials and DFT found. Each semilocal method relaxed those, and any hybrid's or VASP's values are single points. A positive binding is a gain. One that breaks or much stretches a bond of the slab counts as reacted, and is used only where no other was found, or where most clusters react. A cluster is heaped if an atom sits on top of others, or stands over 1.2 Å above one and clearly further from the slab, so an upright one counts. Any other is called flat, and can be tilted, puckered or even three-dimensional. Either may be a saddle. This method missed our own marks against measurements. In r²SCAN+rVV10, dimers' binding on metals had a median error of 47% (0.09 eV; always guessing the measured median gives 34%), too strong in 6 of 14, with the right sign in 10 of 11 changes over 0.1 eV. Lone atoms' binding, nearly all on metals, had a median error of 26% (0.53 eV; always guessing the measured median gives 15%), too strong in 21 of 26, with the right sign in 48 of 62 changes over 0.1 eV. Whether the flat cluster of six is the lower gave the observed wetting in 50 of 59 pairs, and wrongly said 'wets' in 9 and 'does not wet' in 0, while guessing that metals alone are wetted gets 50. No nitride, silica or passivated face was among these. The search can miss a form's lowest cluster, and the slab, its mesh or a sheet's cell can be too small. A search of twice the effort from another seed, on 25 random pairs whose surface mostly stays intact, ended over 0.1 eV lower for 8 of 129 structures and as much higher for 1 (by at most 1.2 eV, or 11% of that one's binding against free atoms). It found 6 forms that the first hadn't, and missed 3. With a denser mesh (and a metal one layer thicker) or a wider sheet, the binding per atom of 12 clusters of four against free atoms moved by at most 0.09 eV (2%). Heaped less flat moved by at most 0.11 eV (10% of its mean size), but for one case whose new search missed the lowest heap, by 2.0 eV."], "members": [{"member": "Co", "note": "Its own record lists doubts.", "r²SCAN+rVV10": 0.19, "RPBE": -0.63}, {"member": "Cu", "note": "Its own record lists doubts.", "r²SCAN+rVV10": -0.41, "RPBE": -0.52, "PBEsol": -0.49}, {"member": "Ir", "note": "Its own record lists doubts.", "r²SCAN+rVV10": -0.98, "RPBE": -1.24, "PBEsol": -1.18}, {"member": "Mo", "note": "A reacted structure lies 1.4 eV lower in r²SCAN+rVV10. Its own record lists doubts.", "r²SCAN+rVV10": -0.01, "RPBE": -0.55, "PBEsol": -0.33}, {"member": "Rh", "note": "Its own record lists doubts.", "r²SCAN+rVV10": -0.6, "RPBE": -0.98, "PBEsol": -0.87}, {"member": "Ru", "note": "Its own record lists doubts.", "r²SCAN+rVV10": -0.38, "RPBE": -0.96, "PBEsol": -0.76}, {"member": "W", "note": "A reacted structure lies 3.8 eV lower in r²SCAN+rVV10. Its own record lists doubts.", "r²SCAN+rVV10": -0.67, "PBEsol": -0.78}], "agreement": {"margin": 0.05, "RPBE against r²SCAN+rVV10": {"on_each_member's_sign": {"agree": 4, "disagree": 1, "too_close_to_tell": 1}, "on_each_pair's_order": {"agree": 10, "disagree": 2, "too_close_to_tell": 3}, "mean_difference": -0.448, "mean_absolute_difference_as_percent_of_the_mean_size": 104.7, "mean_absolute_difference_in_changes_between_members_as_percent_of_their_mean_size": 61.0}, "PBEsol against r²SCAN+rVV10": {"on_each_member's_sign": {"agree": 5, "disagree": 0, "too_close_to_tell": 1}, "on_each_pair's_order": {"agree": 12, "disagree": 1, "too_close_to_tell": 2}, "mean_difference": -0.227, "mean_absolute_difference_as_percent_of_the_mean_size": 44.6, "mean_absolute_difference_in_changes_between_members_as_percent_of_their_mean_size": 37.2}}}, {"quantity": "binding per atom, against lone adatoms, in eV", "methods_and_checks": ["Slab DFT in our DFT code, on the lowest flat and heaped clusters that a search with learned potentials and DFT found. Each semilocal method relaxed those, and any hybrid's or VASP's values are single points. A positive binding is a gain. One that breaks or much stretches a bond of the slab counts as reacted, and is used only where no other was found, or where most clusters react. A cluster is heaped if an atom sits on top of others, or stands over 1.2 Å above one and clearly further from the slab, so an upright one counts. Any other is called flat, and can be tilted, puckered or even three-dimensional. Either may be a saddle. This method missed our own marks against measurements. In r²SCAN+rVV10, dimers' binding on metals had a median error of 47% (0.09 eV; always guessing the measured median gives 34%), too strong in 6 of 14, with the right sign in 10 of 11 changes over 0.1 eV. Lone atoms' binding, nearly all on metals, had a median error of 26% (0.53 eV; always guessing the measured median gives 15%), too strong in 21 of 26, with the right sign in 48 of 62 changes over 0.1 eV. Whether the flat cluster of six is the lower gave the observed wetting in 50 of 59 pairs, and wrongly said 'wets' in 9 and 'does not wet' in 0, while guessing that metals alone are wetted gets 50. No nitride, silica or passivated face was among these. The search can miss a form's lowest cluster, and the slab, its mesh or a sheet's cell can be too small. A search of twice the effort from another seed, on 25 random pairs whose surface mostly stays intact, ended over 0.1 eV lower for 8 of 129 structures and as much higher for 1 (by at most 1.2 eV, or 11% of that one's binding against free atoms). It found 6 forms that the first hadn't, and missed 3. With a denser mesh (and a metal one layer thicker) or a wider sheet, the binding per atom of 12 clusters of four against free atoms moved by at most 0.09 eV (2%). Heaped less flat moved by at most 0.11 eV (10% of its mean size), but for one case whose new search missed the lowest heap, by 2.0 eV."], "members": [{"member": "Co", "note": "Its own record lists doubts.", "r²SCAN+rVV10": 0.44, "RPBE": 0.54}, {"member": "Cu", "note": "Its own record lists doubts.", "r²SCAN+rVV10": 0.5, "RPBE": 0.39, "PBEsol": 0.52}, {"member": "Ir", "note": "Its own record lists doubts.", "r²SCAN+rVV10": 1.72, "RPBE": 1.71, "PBEsol": 2.03}, {"member": "Mo", "note": "A reacted structure lies 1.4 eV lower in r²SCAN+rVV10. Its own record lists doubts.", "r²SCAN+rVV10": 0.25, "RPBE": 0.51, "PBEsol": 0.59}, {"member": "Rh", "note": "Its own record lists doubts.", "r²SCAN+rVV10": 0.82, "RPBE": 0.86, "PBEsol": 1.19}, {"member": "Ru", "note": "Its own record lists doubts.", "r²SCAN+rVV10": 1.1, "RPBE": 1.31, "PBEsol": 1.46}, {"member": "W", "note": "A reacted structure lies 3.8 eV lower in r²SCAN+rVV10. Its own record lists doubts.", "r²SCAN+rVV10": 0.37}], "agreement": {"margin": 0.04, "RPBE against r²SCAN+rVV10": {"on_each_member's_sign": {"agree": 6, "disagree": 0}, "on_each_pair's_order": {"agree": 12, "disagree": 2, "too_close_to_tell": 1}, "mean_difference": 0.0817, "mean_absolute_difference_as_percent_of_the_mean_size": 15.1, "mean_absolute_difference_in_changes_between_members_as_percent_of_their_mean_size": 26.6}, "PBEsol against r²SCAN+rVV10": {"on_each_member's_sign": {"agree": 5, "disagree": 0}, "on_each_pair's_order": {"agree": 9, "disagree": 1}, "mean_difference": 0.28, "mean_absolute_difference_as_percent_of_the_mean_size": 31.9, "mean_absolute_difference_in_changes_between_members_as_percent_of_their_mean_size": 21.2}}}, {"quantity": "energy per atom over the bulk metal, in eV", "methods_and_checks": ["Slab DFT in our DFT code, on the lowest flat and heaped clusters that a search with learned potentials and DFT found. Each semilocal method relaxed those, and any hybrid's or VASP's values are single points. A positive binding is a gain. One that breaks or much stretches a bond of the slab counts as reacted, and is used only where no other was found, or where most clusters react. A cluster is heaped if an atom sits on top of others, or stands over 1.2 Å above one and clearly further from the slab, so an upright one counts. Any other is called flat, and can be tilted, puckered or even three-dimensional. Either may be a saddle. This method missed our own marks against measurements. In r²SCAN+rVV10, dimers' binding on metals had a median error of 47% (0.09 eV; always guessing the measured median gives 34%), too strong in 6 of 14, with the right sign in 10 of 11 changes over 0.1 eV. Lone atoms' binding, nearly all on metals, had a median error of 26% (0.53 eV; always guessing the measured median gives 15%), too strong in 21 of 26, with the right sign in 48 of 62 changes over 0.1 eV. Whether the flat cluster of six is the lower gave the observed wetting in 50 of 59 pairs, and wrongly said 'wets' in 9 and 'does not wet' in 0, while guessing that metals alone are wetted gets 50. No nitride, silica or passivated face was among these. The search can miss a form's lowest cluster, and the slab, its mesh or a sheet's cell can be too small. A search of twice the effort from another seed, on 25 random pairs whose surface mostly stays intact, ended over 0.1 eV lower for 8 of 129 structures and as much higher for 1 (by at most 1.2 eV, or 11% of that one's binding against free atoms). It found 6 forms that the first hadn't, and missed 3. With a denser mesh (and a metal one layer thicker) or a wider sheet, the binding per atom of 12 clusters of four against free atoms moved by at most 0.09 eV (2%). Heaped less flat moved by at most 0.11 eV (10% of its mean size), but for one case whose new search missed the lowest heap, by 2.0 eV."], "members": [{"member": "Co", "note": "Its own record lists doubts.", "r²SCAN+rVV10": 0.42, "RPBE": 0.7}, {"member": "Cu", "note": "Its own record lists doubts.", "r²SCAN+rVV10": 0.29, "RPBE": 0.29, "PBEsol": 0.41}, {"member": "Ir", "note": "Its own record lists doubts.", "r²SCAN+rVV10": 1.46, "RPBE": 1.37, "PBEsol": 1.62}, {"member": "Mo", "note": "A reacted structure lies 1.4 eV lower in r²SCAN+rVV10. Its own record lists doubts.", "r²SCAN+rVV10": 0.67, "RPBE": 0.81, "PBEsol": 0.87}, {"member": "Rh", "note": "Its own record lists doubts.", "r²SCAN+rVV10": 1.01, "RPBE": 0.96, "PBEsol": 1.2}, {"member": "Ru", "note": "Its own record lists doubts.", "r²SCAN+rVV10": 1.27, "RPBE": 1.27, "PBEsol": 1.52}, {"member": "W", "note": "A reacted structure lies 3.8 eV lower in r²SCAN+rVV10. Its own record lists doubts.", "r²SCAN+rVV10": 1.11, "RPBE": 1.22, "PBEsol": 1.26}], "agreement": {"margin": 0.04, "RPBE against r²SCAN+rVV10": {"on_each_member's_sign": {"agree": 7, "disagree": 0}, "on_each_pair's_order": {"agree": 21, "disagree": 0}, "mean_difference": 0.0557, "mean_absolute_difference_as_percent_of_the_mean_size": 10.8, "mean_absolute_difference_in_changes_between_members_as_percent_of_their_mean_size": 28.3}, "PBEsol against r²SCAN+rVV10": {"on_each_member's_sign": {"agree": 6, "disagree": 0}, "on_each_pair's_order": {"agree": 15, "disagree": 0}, "mean_difference": 0.178, "mean_absolute_difference_as_percent_of_the_mean_size": 18.4, "mean_absolute_difference_in_changes_between_members_as_percent_of_their_mean_size": 10.7}}}]}